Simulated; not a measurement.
{"film": "amorphous In₂O₃ (in cells of 150 atoms)", "defect": "an oxygen vacancy", "series": "Oxygen vacancies in amorphous In₂O₃ (in cells of 150 atoms), from site to site", "method": "Plane-wave PAW DFT in our DFT code, at the one k-point (¼, ¼, ¼) and at the film's own fixed lattice. r²SCAN found the structures, with the middle of a smooth cutoff at 330 eV in the searches and then at 540 eV. HSE06, DD-PBE0 and HISS are single points at those structures, at 510 eV. DD-PBE0 has 1/ε∞ = 0.238 of exact exchange, by the film's calculated ε∞, and HISS is a double range-separated hybrid. An even number of electrons was relaxed without spin, and then tested for a lower magnetic state in r²SCAN, but in the hybrids only at saddles with a narrow gap. \"HSE06, relaxed\" is no single point, but has each structure converged again in HSE06. At each charge DFT relaxed starting structures about the site, and for a full shell that stayed there a learned potential proposed more. The lowest form at the site was taken, which needn't be the lowest in the cell. Where hops were searched, it then settled, step by step, into any lower minimum that it reaches with its electrons kept, either over less than 0.2 eV or, if that minimum is no hop away, by a way no higher than its lowest hop. Values are for the settled form unless they say otherwise. A vacancy lies at that O site of the perfect film which is left over when all O are matched to those by the least movement, so it can move while trapped electrons stay on some of the same metals. An ionised one often settles at another site, and its main level then includes that move. Annealing, which wasn't done, would let an ionised one find lower sites and the glass close up further about it, and so raise its levels. Where no other start held two electrons, some moved metals or an O by 1 to 3 Å to make room for them, and how fast such a form arises is unknown. A hop moves an O or H by over 1.5 Å to another site, or changes what an H is bonded to. It keeps any trapped electrons at every minimum and saddle on its way, and in r²SCAN has a barrier back of at least 0.15 eV. Its barrier is r²SCAN's highest saddle over the start, with no zero-point energy or correction for images. Where it has several, those within 0.1 eV of that one were tested too, and some lower ones, as where its prefactor is large. Its rate adds the waiting time over any of them that lengthens the wait by a quarter or more in some method. An untested one may still be the slowest. A rate is along that one way, and counts no time in any minimum but the start. A hop's end may fall further. A single hop may be undone, so these aren't the activation energies of diffusion. Climbing-image nudged elastic bands (NEBs) ran towards the likeliest neighbouring minima. A saddle was sought at each hump, and any that converged was relaxed down both sides, until saddles, or NEBs with no hump, joined the two ends, or a few rounds had run. The lowest hops found are given, with each sort of end in turn. Rates are from harmonic transition-state theory with quantum modes and no thermal expansion, times Skodje and Truhlar's tunnelling factor for a parabolic barrier. A prefactor is one saddle's rate divided by exp(−barrier/kT), so it includes the zero-point energy, which the barrier leaves out. Every method's rate has r²SCAN's prefactor, in which any other mode within 15 cm⁻¹ of zero counts as 15. The modes are the whole cell's, at the lower cutoff. Structures and charges are r²SCAN's. A metal counts as bonded to O and to H within 2.65 and 2.45 Å for In. A bond to O is broken or made if it passes that by 0.15 Å on both sides. Coordinates are in Å from the O, the vacant site, the H or the middle of two H.", "film's_making": "The film is modelled by 6 cubic and periodic cells of 150 atoms, with no surface and no hydrogen of their own. They're fully oxidised (In at +3), so no cation dopes them, and they have no carriers. A learned potential cooled each from a melt, at 30 K/ps from 1,900 to 700 K, at no pressure. 6 more of this film's cells were dropped for beginning to crystallise. r²SCAN relaxed the cells to zero pressure, though a cube keeps a shear stress, mostly of 1 to 2 GPa, and aged them: it put a vacancy (neutral, and +2) or a proton at each O, or a hydride beside each metal atom, relaxed, undid that and relaxed again, and kept forms that were over 0.04 eV lower with no O–O or metal–metal bond. A wider search can still find lower ones. A sputtered or ALD film isn't made so, and its structure may differ.", "known_errors": "A random sample of defects was repeated, across some tens of amorphous oxides of In or Sn with various other cations. At the same structures, 55 r²SCAN barriers differed in VASP by 0.04 eV (root mean square; 5% of their mean). Against the RPA at the same structures, 227 barriers differed by 14% of their mean in r²SCAN, 8% in HSE06, 7% in DD-PBE0 and 18% in HISS (root mean squares). On average r²SCAN's were 7% lower, and HISS's 7% higher. The following tests are of the same methods in amorphous In–Ga–Zn oxides, and not in this film. At 34 sites r²SCAN's search was repeated with twice the effort and another seed. Of their 50 lowest barriers, 37 stayed within 0.05 eV. The rest moved by a median of 24%, and three several-fold, mostly as the defect began in another form. At the full cutoff and with opposite finite differences, 12 hops' r²SCAN prefactors moved by 0.08 of a decade (root mean square; 20%), but the harmonic approximation itself wasn't tested. Converged again in cells eight times as large, in r²SCAN at the lower cutoff, 61 barriers moved by 0.10 eV (root mean square; 12% of their mean), and most where the defect rearranges the film widely. Nine more had saddles whose filled level lay over r²SCAN's conduction edge or within 0.3 eV of it, and at least four of those ionised. Even with their electrons kept at the defect, the nine fell by 25% on average (17% in HSE06 at those structures), and two by over 75%. ", "lab_check": "Nothing that this method gives for defects in this film has been checked against measurements. Against six measured amorphous oxides with Sn or Mg, HSE06's gaps were on average 31% too narrow, and HISS's and DD-PBE0's 12 and 15% off (root mean squares). What follows is of the same method in oxides of In, Ga and Zn alone. We found no measured barrier or rate that is known to be this defect's, so these values are unchecked. Models of films' anneals and transistors' drift that were built on like calculations have missed their tests against measurements.", "cell": {"atoms": "In60 O90", "side_Å": 12.61, "film's_density_g/cm³": 7.01}, "site": "cell 2, site 129 (In4), an O that was chosen at random, apart from its cell's others", "charges": [{"charge": "+2", "start": {"vacant_O_site_in_the_perfect_film,_which_isn't_the_chosen_one": {"its_metals_(and_how_many_O_each_has)": "In at 2.10 Å (5 O), In at 2.13 Å (6 O), In at 2.14 Å (5 O)", "Bader_charge_e": -1.27, "electron's_potential_energy_over_the_mean_at_O_eV": 0.84}}, "search": "11 relaxations at neighbouring places, 16 NEBs and 20 saddles", "hops": [{"hop": "the vacancy moves", "saddles_on_the_way": 2, "film's_change": {"furthest_move": "O by 3.39 Å", "move_over_0.5_Å": "2 O and 1 In", "bonds_broken": "4 In–O", "bonds_made": "3 In–O"}, "saddle": {"its_unstable_mode_moves_most": "O", "moving_O's_metals": "In at 1.96 Å (4 O), In at 2.07 Å (5 O)", "atoms_within_3.5_Å_of_the_moving_O_xyz": "O 0.00 0.00 0.00; In -1.56 -1.17 -0.15; In 1.85 0.08 -0.93; O 1.05 2.14 -1.08; O -0.80 2.44 1.17; O 2.55 0.79 1.02; O 1.52 -1.56 -2.14; In -0.73 2.21 -2.04; In 1.29 2.70 1.01; O -0.87 -2.98 -1.01; In 2.25 -1.00 2.15; O -1.93 -2.28 1.57", "imaginary_wavenumber_cm⁻¹": 139}, "end": {"metals_about_the_emptied_site": "In3"}, "end_over_the_start_eV": {"r²SCAN": 0.51, "HSE06": 0.45, "DD-PBE0": 0.45, "HISS": 0.4, "HSE06, relaxed": 0.44}, "barrier_eV": {"r²SCAN": 0.91, "HSE06": 0.84, "DD-PBE0": 0.84, "HISS": 0.79, "HSE06, relaxed": 0.84}, "barrier's_range_across_methods": {"eV": 0.12, "percent_of_their_mean": 14}, "repeats": [{"method": "Exact exchange with RPA correlation in our DFT code, on r²SCAN's orbitals, with a screening cutoff of 200 eV and at the same k-point and structures. The program warns of so coarse a mesh, but in one InGaZnO₄ cell a 2×2×2 one moved a level and two barriers by under 0.01 eV (about 1% of a barrier).", "barrier_eV": 0.84}], "zero-point_change_eV": 0.02, "rates": {"100 °C": {"prefactor_THz": 1.1, "log10_of_the_rate_per_second": {"r²SCAN": -0.2, "HSE06": 0.7, "DD-PBE0": 0.6, "HISS": 1.3, "HSE06, relaxed": 0.7}, "range_in_decades": 1.6}, "250 °C": {"prefactor_THz": 1.3, "log10_of_the_rate_per_second": {"r²SCAN": 3.3, "HSE06": 4.0, "DD-PBE0": 4.0, "HISS": 4.5, "HSE06, relaxed": 4.0}, "range_in_decades": 1.1}, "400 °C": {"prefactor_THz": 1.4, "log10_of_the_rate_per_second": {"r²SCAN": 5.3, "HSE06": 5.9, "DD-PBE0": 5.8, "HISS": 6.2, "HSE06, relaxed": 5.9}, "range_in_decades": 0.9}}}, {"hop": "the vacancy moves", "saddles_on_the_way": 2, "film's_change": {"furthest_move": "O by 2.71 Å", "move_over_0.5_Å": "3 O and 2 In", "bonds_broken": "6 In–O", "bonds_made": "6 In–O"}, "saddle": {"its_unstable_mode_moves_most": "O", "moving_O's_metals": "In at 2.01 Å (4 O), In at 2.11 Å (5 O)", "atoms_within_3.5_Å_of_the_moving_O_xyz": "O 0.00 0.00 0.00; In -1.27 -0.44 -1.50; In 1.82 -0.47 0.97; O 0.01 0.56 2.78; O 1.00 -2.48 1.02; O -0.66 2.87 -0.02; O 2.67 1.27 -0.08; In -1.07 2.09 1.84; In -1.46 -0.94 2.55; In 2.28 0.50 -2.03; O -2.63 0.67 1.65; O -0.86 -2.48 -1.83; O 1.13 2.34 -2.21; In 1.42 3.14 -0.14; In -0.64 -3.40 0.09; O 1.32 -0.98 -3.05", "imaginary_wavenumber_cm⁻¹": 109}, "end": {"metals_about_the_emptied_site": "In4"}, "end_over_the_start_eV": {"r²SCAN": 0.6, "HSE06": 0.69, "DD-PBE0": 0.68, "HISS": 0.85, "HSE06, relaxed": 0.68}, "barrier_eV": {"r²SCAN": 0.91, "HSE06": 0.97, "DD-PBE0": 0.96, "HISS": 1.11, "HSE06, relaxed": 0.96}, "barrier's_range_across_methods": {"eV": 0.2, "percent_of_their_mean": 20}, "zero-point_change_eV": -0.05, "rates": {"100 °C": {"prefactor_THz": 390.0, "log10_of_the_rate_per_second": {"r²SCAN": 2.3, "HSE06": 1.4, "DD-PBE0": 1.6, "HISS": -0.4, "HSE06, relaxed": 1.6}, "range_in_decades": 2.7}, "250 °C": {"prefactor_THz": 350.0, "log10_of_the_rate_per_second": {"r²SCAN": 5.8, "HSE06": 5.2, "DD-PBE0": 5.3, "HISS": 3.9, "HSE06, relaxed": 5.3}, "range_in_decades": 1.9}, "400 °C": {"prefactor_THz": 340.0, "log10_of_the_rate_per_second": {"r²SCAN": 7.7, "HSE06": 7.2, "DD-PBE0": 7.3, "HISS": 6.2, "HSE06, relaxed": 7.3}, "range_in_decades": 1.5}}}, {"hop": "the vacancy moves", "saddles_on_the_way": 1, "film's_change": {"furthest_move": "O by 2.60 Å", "move_over_0.5_Å": "4 O and 1 In", "bonds_broken": "5 In–O", "bonds_made": "4 In–O"}, "saddle": {"its_unstable_mode_moves_most": "O", "moving_O's_metals": "In at 2.15 Å (5 O), In at 2.18 Å (6 O), In at 2.49 Å (6 O), In at 2.57 Å (5 O)", "atoms_within_3.5_Å_of_the_moving_O_xyz": "O 0.00 0.00 0.00; In 2.00 0.63 0.49; In -0.75 -1.97 -0.55; In -1.77 0.28 1.74; In -1.78 0.56 -1.77; O -2.51 -0.67 -0.22; O -0.35 1.81 2.26; O 1.77 -0.08 2.43; O -0.93 -1.23 -2.61; O 2.93 -0.61 -1.03; O -0.40 -3.12 1.19; In 1.01 -2.03 2.52; O 2.37 2.37 -0.68; O 1.01 -2.93 -1.55", "imaginary_wavenumber_cm⁻¹": 70}, "end": {"metals_about_the_emptied_site": "In4"}, "end_over_the_start_eV": {"r²SCAN": 0.49, "HSE06": 0.4, "DD-PBE0": 0.41, "HISS": 0.37, "HSE06, relaxed": 0.4}, "barrier_eV": {"r²SCAN": 1.12, "HSE06": 1.22, "DD-PBE0": 1.2, "HISS": 1.4}, "barrier's_range_across_methods": {"eV": 0.28, "percent_of_their_mean": 23}, "zero-point_change_eV": -0.04, "rates": {"100 °C": {"prefactor_THz": 63.0, "log10_of_the_rate_per_second": {"r²SCAN": -1.3, "HSE06": -2.6, "DD-PBE0": -2.4, "HISS": -5.1}, "range_in_decades": 3.8}, "250 °C": {"prefactor_THz": 58.0, "log10_of_the_rate_per_second": {"r²SCAN": 3.0, "HSE06": 2.1, "DD-PBE0": 2.2, "HISS": 0.3}, "range_in_decades": 2.7}, "400 °C": {"prefactor_THz": 55.0, "log10_of_the_rate_per_second": {"r²SCAN": 5.4, "HSE06": 4.6, "DD-PBE0": 4.7, "HISS": 3.3}, "range_in_decades": 2.1}}, "notes": ["At the saddle, relaxing in HSE06 led to another structure, with a move of 0.9 Å, so that has no value."]}]}], "note_on_the_runs": "A run of rough relaxations has up to four, with the time of all and the steps of the longest.", "run_times": ["rough r²SCAN relaxations of a search, in our DFT code, 3 runs (149 atoms): 281 to 651 s each on 4 vCPUs (AMD EPYC, Intel Xeon).", "rough r²SCAN bands, with their saddles and descents, in our DFT code, 16 runs (149 atoms): 372 to 4,753 s each on 4 vCPUs (AMD EPYC, Intel Xeon).", "r²SCAN saddle search and single point, in our DFT code, 3 runs (149 atoms): 392 to 560 s each on 8 vCPUs (Intel Xeon).", "single points in HSE06, DD-PBE0, HISS, with the search for lower states, in our DFT code, 6 runs (149 atoms): 541 to 1,304 s each on 16 vCPUs (AMD EPYC, Intel Xeon).", "HSE06 saddle search and single point, in our DFT code, 3 runs (149 atoms): 575 to 2,161 s each on 16 vCPUs (AMD EPYC).", "r²SCAN relaxation and single point, in our DFT code, 3 runs (149 atoms): 371 to 477 s each on 8 vCPUs (Intel Xeon).", "HSE06 relaxation and single point, in our DFT code, 3 runs (149 atoms): 337 to 511 s each on 16 vCPUs (AMD EPYC, Intel Xeon).", "the whole cell's rough r²SCAN force constants, by finite differences, in our DFT code, 5 runs (149 atoms): 150 to 187 s each on one H100.", "single point with r²SCAN, then the RPA, in our DFT code, 2 runs (149 atoms): 77 to 86 s each on one H100.", "single points in r²SCAN, HSE06, DD-PBE0, HISS, with the search for lower states, in our DFT code, 2 runs (149 atoms): 40 to 64 s each on one H100."]}